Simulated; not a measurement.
{"reaction": "WCl6 + GeH3 → WCl5 + GeH3Cl", "what": "Abstraction in the gas: GeH3 takes Cl from W.", "about": "One reaction of two uncharged molecules in the gas. The first is a precursor for atomic layer or chemical vapour deposition, a fragment of one or the product of its earlier exchanges, and the other a co-reactant, etchant, by-product or radical that it may meet. Such reactions run where doses overlap, and are only analogues of those on a surface. The reaction was listed by rule, so the same pair may react faster in another way, and its molecules may never have been made. Each is taken as a monomer, though some, such as BH3 and many of Al's, dimerise. Formulas show which atoms are joined, and no multiple bonds.", "method": {"program": "PySCF 2.15.1, in Gaussian basis sets with density fitting. Elements beyond Kr have scalar-relativistic core potentials, and lighter ones no relativity.", "search": "The learned potential OrbMol-v2 searched each molecule's shapes, conformers and spins. It sought the path from random guesses with the bonds half made, and by drawing the free molecules together, and followed each saddle down on both sides. Isomers of one complex are taken to interconvert freely.", "structures": "The lowest few forms of each molecule and the lowest path's saddles were relaxed in ωB97X-D3(BJ), in def2-TZVP with def2-SVP on C and H. So were that path's intermediates, and the reactants' complex and the deepest one where the potential binds them by over 34 kJ/mol, in one whole spin. That functional also gave the harmonic vibrations (by finite differences), the dipoles, the Mayer bond orders and the Hirshfeld charges, whose free atoms are spherical, spin-restricted Hartree–Fock ones.", "energies": "Single points on those structures in def2-TZVPD, with no counterpoise correction. ωB97M-V is the main method, and each molecule has the spin that is lowest in it. Open shells are unrestricted, and so is a singlet saddle, pair's complex or molecule with a partly filled d shell, where ωB97X-D3(BJ) finds that lower. Those states were tested for stability only in that functional, from which the others start. The d⁰ molecules of Cr, Ru and Os were tested too, unless a doubt says otherwise, but are taken as open shells only where all four functionals prefer that by 8 kJ/mol or more, since exact exchange favours it. Other singlet molecules are restricted and untested. r²SCAN has no exact exchange, and usually puts barriers too low. Spin–orbit coupling is left out, but for the levels of free O, OH and halogen atoms, which are from separate first-order PBE0 runs in our DFT code.", "CCSD(T)": "On restricted Hartree–Fock orbitals with a frozen core, in def2-TZVPP, plus MP2's change on going to def2-QZVPP. It isn't extrapolated to a complete basis. Transition metals' outer s and p shells, and the d shells of Ga to Br and In to I, are correlated in these valence bases with no counterpoise correction, which overbinds their saddles and complexes (by up to 26 kJ/mol, or 39%, in a few tests in MP2).", "thermal_terms": "Ideal gases at 1 bar, of rigid rotors with unscaled harmonic vibrations, each in one conformer. The entropy of modes under about 100 cm⁻¹ is damped by Grimme's formula. All the methods share these terms.", "rates": "Transition-state theory from the free reactants over each saddle, with Eckart's tunnelling. That is in series with their meeting, as hard spheres 5 Å across, and with the products' parting, by detailed balance with such a meeting (or for a single product, with its falling apart at kT/h). They're forward rates, in the limit of high pressure, with any complex in a steady state. An error of 10 kJ/mol changes one eightfold at 300 °C. The shared entropies' error can be tenfold too, and isn't in the spread."}, "known_errors": ["Against measurements on small molecules, ωB97M-V missed three of our five marks. Its reaction enthalpies are off by 7 kJ/mol on average (8%) in 27 cases with no transition metal, which passed, and by 20 (24%) in 14 with one, which missed. Its 16 rates of abstraction are off threefold on average, which passed. Its 12 other rates are off twentyfold, and their changes between like cases by 106%, which missed. The worst are its only two of transition metals: Ti(NMe2)4 with NH3 is ten million times too slow, for no known reason, and Fe(CO)4 with H2, which changes spin, 20,000 times too fast. Its 20 activation energies are off by 7 kJ/mol (42%), which missed. In that order CCSD(T), which lacks that Ti case, is off by 6%, 16%, elevenfold, eightfold and 21%. Four more cases have no calculated rate. Nearly all the rates are of silanes and germanes, and none is of Mo, W, Ru, Rh or Ir, nor of an exchange between centres, a silylation, an addition to an oxo or a transfer of O.", "In 47 random cases with a rate, most of them small, a separate search from other random starts gave one over ten times higher in 1 (2%), by 300,000 times, and over ten times lower in 2.", "DFT refines only the potential's lowest saddle for a stage, unless that fails. "], "molecules": {"WCl6": {"spin": "singlet", "reacting_bonds": ["W–Cl 2.27 Å, order 1.17"], "charges_e": ["W +0.57"], "dipole_D": 0.01, "symmetry_number": 24}, "GeH3": {"spin": "doublet", "dipole_D": 0.02, "symmetry_number": 3}, "WCl5": {"spin": "doublet", "charges_e": ["W +0.51"], "dipole_D": 0.77, "symmetry_number": 6}, "GeH3Cl": {"spin": "singlet", "reacting_bonds": ["Ge–Cl 2.15 Å, order 1.01"], "charges_e": ["Ge +0.33"], "dipole_D": 2.04, "symmetry_number": 3}}, "reaction_enthalpy_at_298_K_kJ_mol": {"ωB97M-V": -217.0, "PW6B95-D3(BJ)": -188.4, "PBE0-D3(BJ)": -185.9, "r²SCAN-D4": -154.3, "CCSD(T)": -196.9, "range": "62.7 kJ/mol, 33% of their mean size", "signs": "agree"}, "of_which_zero_point_kJ_mol": 7.7, "reaction_entropy_at_298_K_J_mol_K": 25.4, "ωB97M-V_reaction_free_energy_at_1_bar_kJ_mol": {"100 °C": -226.5, "200 °C": -228.8, "300 °C": -231.0, "400 °C": -233.1}, "paths": [{"whole_spin": "doublet", "tries": 72, "path": "The lowest found. A lower one may exist.", "stages": [{"no_barrier": "On the potential the free reactants can fall together into the products' complex with no barrier. ωB97X-D3(BJ) single points at 18 places on that approach, from +6 to -268 kJ/mol over those molecules in their lowest spins, show none over 4 kJ/mol, though one between two of them wouldn't show, and that functional and basis tend to bind more than ωB97M-V does."}], "lowest_complexes_found": [{"what": "the products' complex", "enthalpy_over_the_free_reactants_at_298_K_kJ_mol": {"ωB97M-V": -244.3, "PW6B95-D3(BJ)": -217.4, "PBE0-D3(BJ)": -211.7, "r²SCAN-D4": -177.2, "range": "67.1 kJ/mol, 32% of their mean size", "signs": "agree"}, "entropy_at_298_K_J_mol_K": -124.5, "parting": ["W–Cl 2.65 Å, order 0.38"], "forming": ["Ge–Cl 2.21 Å, order 0.81"], "charge_on_the_first_reactants_atoms_e": -0.25, "spin_on_them": 0.99}]}], "rates": {"no_saddle": "The methods enter only by the reaction's free energy, so their agreement says nothing of the rate's error.", "°C": [100, 200, 300, 400], "log10_rate_constant_cm3_per_molecule_and_s": {"hard spheres": [-9.6, -9.5, -9.5, -9.4]}, "ωB97M-V_log10_chance_per_collision": [0.0, 0.0, 0.0, 0.0], "ωB97M-V_limited_at_300_°C_by": "the reactants' meeting, so this is only a ceiling, and the need to line up can make the real rate far lower"}, "doubts": ["An open 5d shell has strong spin–orbit coupling, which is left out, and can move these energies by tens of kJ/mol."], "run_times": ["search over shapes, conformers and spins, with the learned potential OrbMol-v2, 4 runs (4 to 7 atoms): 11 to 28 s each on 4 vCPUs (AMD EPYC, Intel Xeon).", "ωB97X-D3(BJ) relaxations and vibrations, and single points in four functionals, in PySCF (7 atoms): 543 s on 8 vCPUs (AMD EPYC).", "ωB97X-D3(BJ) relaxations and vibrations, and single points in four functionals, in PySCF, 2 runs (4 to 5 atoms): 32 to 82 s each on 4 vCPUs (AMD EPYC).", "ωB97X-D3(BJ) relaxations and vibrations, and single points in four functionals, in PySCF (6 atoms): 1,793 s on 16 vCPUs (AMD EPYC).", "search for a reaction's path, with the learned potential OrbMol-v2 (11 atoms): 209 s on 16 vCPUs (AMD EPYC).", "ωB97X-D3(BJ) single points along a path, in PySCF (11 atoms): 3,600 s on 16 vCPUs (AMD EPYC).", "ωB97X-D3(BJ) relaxation of a complex, its vibrations, and single points in four functionals, in PySCF (11 atoms): 3,982 s on 16 vCPUs (AMD EPYC).", "CCSD(T) in a triple-zeta basis, and MP2 in that and a quadruple-zeta one, in PySCF, 2 runs (6 to 7 atoms): 1,409 to 5,439 s each on 16 vCPUs (AMD EPYC).", "CCSD(T) in a triple-zeta basis, and MP2 in that and a quadruple-zeta one, in PySCF, 2 runs (4 to 5 atoms): 41 to 65 s each on 4 vCPUs (AMD EPYC)."]}